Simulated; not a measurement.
{"series": "On fluorides and fluorinated surfaces, a metal atom takes 1 PEt₃", "what_changes": "the surface", "about": "These values are gathered from the members' own records, and the series may have further members that aren't given here. A pair of members is compared in the methods that have both. The methods disagree on it if two put it in opposite orders, each by more than any stated margin, and it's otherwise too close to tell if one is within that margin. Signs are counted likewise. A percentage is null where the mean size is within the margin. Agreement between methods doesn't show that they're right.", "quantities": [{"quantity": "the energy to take up the last ligand, in eV", "methods_and_checks": ["A model of a step in thermal atomic layer etching. Materials and reagents are varied systematically, so this pair needn't be a known or workable etch. Each value is the energy of its equation's right side less the left, so a large positive one is a very unfavourable step. What isn't in square brackets is a gas. Each gas is the one written molecule, though some would condense or form dimers, as those of Al and Ga do strongly. Plane-wave PAW DFT, with no zero-point terms. Learned potentials proposed the structures, r²SCAN+rVV10 converged them, and any other method is a single point on those. RPBE has no dispersion term, so can put a state that dispersion binds, as it does a large adsorbed molecule, far too high. This sort of step hasn't been checked against measurements on surfaces. With two or more ligands on the atom, one search alone can miss a far lower form. "], "members": [{"member": "GaF₃(01-12) at its fivefold site", "note": "[surface] + PEt₃ → [Ga with 1 PEt₃]. PEt₃ is triethylphosphine. By a learned potential, the surface with 1 PEt₃ on its Ga atom is metastable by about 0.2 eV.", "r²SCAN+rVV10": -2.6, "HSE06-D3(BJ)": -2.44, "rev-vdW-DF2": -2.29, "RPBE": -0.89, "ωB97M-V": -2.48}, {"member": "HfF₄(100)", "note": "[surface] + PEt₃ → [Hf with 1 PEt₃]. PEt₃ is triethylphosphine.", "r²SCAN+rVV10": -2.05, "HSE06-D3(BJ)": -2.02, "rev-vdW-DF2": -1.72, "RPBE": -0.46, "ωB97M-V": -2.0}, {"member": "InF₃(01-12)", "note": "[surface] + PEt₃ → [In with 1 PEt₃]. PEt₃ is triethylphosphine.", "r²SCAN+rVV10": -1.69, "HSE06-D3(BJ)": -1.72, "rev-vdW-DF2": -1.56, "RPBE": -0.35, "ωB97M-V": -1.59}, {"member": "LaF₃(0001)", "note": "[surface] + PEt₃ → [La with 1 PEt₃]. PEt₃ is triethylphosphine.", "r²SCAN+rVV10": -1.11, "HSE06-D3(BJ)": -1.27, "rev-vdW-DF2": -0.94, "RPBE": 0.1, "ωB97M-V": -1.12}, {"member": "LiF(100)", "note": "[surface] + PEt₃ → [Li with 1 PEt₃]. PEt₃ is triethylphosphine.", "r²SCAN+rVV10": -0.56, "HSE06-D3(BJ)": -0.88, "rev-vdW-DF2": -0.46, "RPBE": 0.23, "ωB97M-V": -0.56}, {"member": "MgF₂(110)", "note": "[surface] + PEt₃ → [Mg with 1 PEt₃]. PEt₃ is triethylphosphine.", "r²SCAN+rVV10": -1.69, "HSE06-D3(BJ)": -1.76, "rev-vdW-DF2": -1.4, "RPBE": -0.08, "ωB97M-V": -1.64}, {"member": "ScF₃(100) at its fivefold site", "note": "[surface] + PEt₃ → [Sc with 1 PEt₃]. PEt₃ is triethylphosphine. Its own record lists a doubt.", "r²SCAN+rVV10": -1.86, "HSE06-D3(BJ)": -1.91, "rev-vdW-DF2": -1.56, "RPBE": -0.42, "ωB97M-V": -1.82}, {"member": "SnF₄(001)", "note": "[surface] + PEt₃ → [Sn with 1 PEt₃]. PEt₃ is triethylphosphine. By a learned potential, the surface with 1 PEt₃ on its Sn atom is metastable by about 0.3 eV.", "r²SCAN+rVV10": -2.85, "HSE06-D3(BJ)": -2.66, "rev-vdW-DF2": -2.81, "RPBE": -1.49, "ωB97M-V": -2.74}, {"member": "SrF₂(111)", "note": "[surface] + PEt₃ → [Sr with 1 PEt₃]. PEt₃ is triethylphosphine.", "r²SCAN+rVV10": -0.76, "HSE06-D3(BJ)": -0.97, "rev-vdW-DF2": -0.64, "RPBE": 0.12, "ωB97M-V": -0.75}, {"member": "ZnF₂(110)", "note": "[surface] + PEt₃ → [Zn with 1 PEt₃]. PEt₃ is triethylphosphine.", "r²SCAN+rVV10": -2.29, "HSE06-D3(BJ)": -2.09, "rev-vdW-DF2": -1.93, "RPBE": -0.35, "ωB97M-V": -2.12}, {"member": "fluorinated bixbyite In₂O₃(111), with 3.4 F per nm²", "note": "[surface] + PEt₃ → [In with 1 PEt₃]. PEt₃ is triethylphosphine. By a learned potential, the surface with 1 PEt₃ on its In atom is metastable by about 0.3 eV.", "r²SCAN+rVV10": -1.34, "HSE06-D3(BJ)": -1.41, "rev-vdW-DF2": -1.12, "RPBE": 0.2, "ωB97M-V": -1.31}, {"member": "fluorinated monoclinic HfO₂(-111), with 18.3 F per nm²", "note": "[surface] + PEt₃ → [Hf with 1 PEt₃]. It starts from a rebuilt surface, 1.19 eV below the prepared one in r²SCAN+rVV10, in which the Hf atom has already come out onto the surface, 6.3 Å from its site, and has 6 F as neighbours. An O and an F have also traded sites 8 Å from that atom, which gives 0.2 eV of that gain. With 1 PEt₃, 1 of the surface's own O has changed site. That state's energy includes this, on which the methods can differ much. PEt₃ is triethylphosphine. The whole face can rebuild to a lower form. Its own record lists a doubt.", "r²SCAN+rVV10": -1.9, "HSE06-D3(BJ)": -1.88, "rev-vdW-DF2": -1.46, "RPBE": 0.07, "ωB97M-V": -1.86}, {"member": "fluorinated monoclinic ZrO₂(-111), with 18.0 F per nm²", "note": "[surface] + PEt₃ → [Zr with 1 PEt₃]. It starts from a rebuilt surface, 0.85 eV below the prepared one in r²SCAN+rVV10, in which the Zr atom has already come out onto the surface, 6.4 Å from its site, and has 6 F as neighbours. An O and an F have also traded sites 8 Å from that atom, which gives 0.2 eV of that gain. With 1 PEt₃, 1 of the surface's own O has changed site. That state's energy includes this, on which the methods can differ much. PEt₃ is triethylphosphine. By a learned potential, the surface with 1 PEt₃ on its Zr atom is metastable by about 0.3 eV. The whole face can rebuild to a lower form. Its own record lists a doubt.", "r²SCAN+rVV10": -1.77, "HSE06-D3(BJ)": -1.88, "rev-vdW-DF2": -1.42, "RPBE": 0.07, "ωB97M-V": -1.81}, {"member": "fluorinated rutile SnO₂(110), with 9.3 F per nm²", "note": "One of its states wasn't found as a sound minimum, though it may have one."}, {"member": "fluorinated wurtzite ZnO(10-10), with 11.9 F per nm²", "note": "[surface] + PEt₃ → [Zn with 1 PEt₃]. With 1 PEt₃, 1 of the surface's own O has changed site. That state's energy includes this, on which the methods can differ much. With 1 PEt₃, the Zn atom has moved 4.7 Å from its site, and is already partly removed. PEt₃ is triethylphosphine. The whole face can rebuild to a lower form.", "r²SCAN+rVV10": -2.33, "HSE06-D3(BJ)": -2.05, "rev-vdW-DF2": -1.84, "RPBE": -0.54, "ωB97M-V": -2.2}, {"member": "fluorinated α-Al₂O₃(0001), with 10.2 F per nm²", "note": "[surface] + PEt₃ → [Al with 1 PEt₃]. It starts from a rebuilt surface, 0.97 eV below the prepared one in r²SCAN+rVV10, in which the Al atom has moved 5.5 Å and has 3 F and 3 O as neighbours. With 1 PEt₃, 1 of the surface's own F has gone to a new site, and that state's energy includes this, on which the methods can differ much. PEt₃ is triethylphosphine. Its own record lists a doubt.", "r²SCAN+rVV10": -2.13, "HSE06-D3(BJ)": -2.24, "rev-vdW-DF2": -1.91, "RPBE": -0.85, "ωB97M-V": -2.06}, {"member": "fluorinated α-Al₂O₃(0001), with 15.3 F per nm²", "note": "One of its states wasn't found as a sound minimum, though it may have one."}, {"member": "fluorinated β-Ga₂O₃(010), with 11.6 F per nm²", "note": "[surface] + PEt₃ → [Ga with 1 PEt₃]. PEt₃ is triethylphosphine. The whole face can rebuild to a lower form.", "r²SCAN+rVV10": -2.67, "HSE06-D3(BJ)": -2.68, "rev-vdW-DF2": -2.37, "RPBE": -1.06, "ωB97M-V": -2.57}, {"member": "α-AlF₃(01-12) at its fivefold site", "note": "[surface] + PEt₃ → [Al with 1 PEt₃]. PEt₃ is triethylphosphine.", "r²SCAN+rVV10": -2.08, "HSE06-D3(BJ)": -2.02, "rev-vdW-DF2": -1.79, "RPBE": -0.54, "ωB97M-V": -2.0}, {"member": "α-AlF₃(01-12) at its sixfold site", "note": "[surface] + PEt₃ → [Al with 1 PEt₃]. With 1 PEt₃, 1 of the surface's own F has gone to a new site, and that state's energy includes this, on which the methods can differ much. PEt₃ is triethylphosphine. By a learned potential, the surface with 1 PEt₃ on its Al atom is metastable by about 0.3 eV.", "r²SCAN+rVV10": -2.01, "HSE06-D3(BJ)": -1.95, "rev-vdW-DF2": -1.72, "RPBE": -0.35, "ωB97M-V": -1.92}, {"member": "α-AlF₃(01-12) with one added AlF₃ unit", "note": "[surface] + PEt₃ → [Al with 1 PEt₃]. PEt₃ is triethylphosphine. By a learned potential, the surface with 1 PEt₃ on its Al atom is metastable by about 0.5 eV.", "r²SCAN+rVV10": -1.38, "HSE06-D3(BJ)": -1.44, "rev-vdW-DF2": -1.35, "RPBE": -0.71, "ωB97M-V": -1.3}, {"member": "β-ZrF₄(100)", "note": "[surface] + PEt₃ → [Zr with 1 PEt₃]. PEt₃ is triethylphosphine.", "r²SCAN+rVV10": -1.9, "HSE06-D3(BJ)": -1.89, "rev-vdW-DF2": -1.58, "RPBE": -0.28, "ωB97M-V": -1.83}, {"member": "β-ZrF₄(100) with one added ZrF₄ unit", "note": "[surface] + PEt₃ → [Zr with 1 PEt₃]. It starts from a rebuilt surface, 0.06 eV below the prepared one in r²SCAN+rVV10, in which the Zr atom has 6 F as neighbours. HSE06-D3(BJ), rev-vdW-DF2 and above all RPBE put the prepared surface below the rebuilt one, which shifts their values wherever only one side is rebuilt. With 1 PEt₃, 1 of the surface's own F has gone to a new site, and that state's energy includes this, on which the methods can differ much. PEt₃ is triethylphosphine. By a learned potential, the surface with 1 PEt₃ on its Zr atom is metastable by about 0.7 eV.", "r²SCAN+rVV10": -1.58, "HSE06-D3(BJ)": -1.77, "rev-vdW-DF2": -1.43, "RPBE": -0.8, "ωB97M-V": -1.47}], "agreement": {"margin": 0.03, "all methods but RPBE": {"on_each_member's_sign": {"agree": 21, "disagree": 0}, "on_each_pair's_order": {"agree": 185, "disagree": 8, "too_close_to_tell": 17}}, "all methods": {"on_each_member's_sign": {"agree": 15, "disagree": 6}, "on_each_pair's_order": {"agree": 153, "disagree": 39, "too_close_to_tell": 18}}, "HSE06-D3(BJ) against r²SCAN+rVV10": {"on_each_member's_sign": {"agree": 21, "disagree": 0}, "on_each_pair's_order": {"agree": 193, "disagree": 4, "too_close_to_tell": 13}, "mean_difference": -0.0181, "mean_absolute_difference_as_percent_of_the_mean_size": 6.2, "mean_absolute_difference_in_changes_between_members_as_percent_of_their_mean_size": 25.2}, "rev-vdW-DF2 against r²SCAN+rVV10": {"on_each_member's_sign": {"agree": 21, "disagree": 0}, "on_each_pair's_order": {"agree": 193, "disagree": 5, "too_close_to_tell": 12}, "mean_difference": 0.25, "mean_absolute_difference_as_percent_of_the_mean_size": 13.6, "mean_absolute_difference_in_changes_between_members_as_percent_of_their_mean_size": 21.2}, "ωB97M-V against r²SCAN+rVV10": {"on_each_member's_sign": {"agree": 21, "disagree": 0}, "on_each_pair's_order": {"agree": 203, "disagree": 0, "too_close_to_tell": 7}, "mean_difference": 0.0667, "mean_absolute_difference_as_percent_of_the_mean_size": 3.9, "mean_absolute_difference_in_changes_between_members_as_percent_of_their_mean_size": 8.9}, "RPBE against r²SCAN+rVV10": {"on_each_member's_sign": {"agree": 15, "disagree": 6}, "on_each_pair's_order": {"agree": 161, "disagree": 37, "too_close_to_tell": 12}, "mean_difference": 1.44, "mean_absolute_difference_as_percent_of_the_mean_size": 78.3, "mean_absolute_difference_in_changes_between_members_as_percent_of_their_mean_size": 64.5}}}, {"quantity": "the energy for the atom to leave with its ligands, in eV", "methods_and_checks": ["A model of a step in thermal atomic layer etching. Materials and reagents are varied systematically, so this pair needn't be a known or workable etch. Each value is the energy of its equation's right side less the left, so a large positive one is a very unfavourable step. What isn't in square brackets is a gas. Each gas is the one written molecule, though some would condense or form dimers, as those of Al and Ga do strongly. Plane-wave PAW DFT, with no zero-point terms. Learned potentials proposed the structures, r²SCAN+rVV10 converged them, and any other method is a single point on those. RPBE has no dispersion term, so can put a state that dispersion binds, as it does a large adsorbed molecule, far too high. This sort of step hasn't been checked against measurements on surfaces. With two or more ligands on the atom, one search alone can miss a far lower form. "], "members": [{"member": "GaF₃(01-12) at its fivefold site", "note": "[Ga with 1 PEt₃] → [vacancy] + GaF₃(PEt₃). By a learned potential, the surface with 1 PEt₃ on its Ga atom is metastable by about 0.2 eV. In r²SCAN+rVV10 the vacancy can heal by 1.1 eV.", "r²SCAN+rVV10": 5.36, "HSE06-D3(BJ)": 4.74, "rev-vdW-DF2": 4.24, "RPBE": 1.72, "ωB97M-V": 5.18}, {"member": "HfF₄(100)", "note": "[Hf with 1 PEt₃] → [vacancy] + HfF₄(PEt₃).", "r²SCAN+rVV10": 4.63, "HSE06-D3(BJ)": 4.21, "rev-vdW-DF2": 3.5, "RPBE": 0.7, "ωB97M-V": 4.68}, {"member": "InF₃(01-12)", "note": "[In with 1 PEt₃] → [vacancy] + InF₃(PEt₃).", "r²SCAN+rVV10": 4.6, "HSE06-D3(BJ)": 4.2, "rev-vdW-DF2": 3.67, "RPBE": 1.45, "ωB97M-V": 4.43}, {"member": "LaF₃(0001)", "note": "[La with 1 PEt₃] → [vacancy] + LaF₃(PEt₃).", "r²SCAN+rVV10": 6.44, "HSE06-D3(BJ)": 6.08, "rev-vdW-DF2": 5.35, "RPBE": 2.24, "ωB97M-V": 6.65}, {"member": "LiF(100)", "note": "[Li with 1 PEt₃] → [vacancy] + LiF(PEt₃).", "r²SCAN+rVV10": 3.94, "HSE06-D3(BJ)": 4.26, "rev-vdW-DF2": 3.51, "RPBE": 2.36, "ωB97M-V": 3.88}, {"member": "MgF₂(110)", "note": "[Mg with 1 PEt₃] → [vacancy] + MgF₂(PEt₃). In r²SCAN+rVV10 the vacancy can heal by 1.0 eV.", "r²SCAN+rVV10": 6.66, "HSE06-D3(BJ)": 6.45, "rev-vdW-DF2": 5.72, "RPBE": 3.52, "ωB97M-V": 6.46}, {"member": "ScF₃(100) at its fivefold site", "note": "[Sc with 1 PEt₃] → [vacancy] + ScF₃(PEt₃). In r²SCAN+rVV10 the vacancy can heal by 0.5 eV. Its own record lists a doubt.", "r²SCAN+rVV10": 5.41, "HSE06-D3(BJ)": 5.93, "rev-vdW-DF2": 4.95, "RPBE": 3.87, "ωB97M-V": 5.5}, {"member": "SnF₄(001)", "note": "[Sn with 1 PEt₃] → [vacancy] + SnF₄(PEt₃). By a learned potential, the surface with 1 PEt₃ on its Sn atom is metastable by about 0.3 eV.", "r²SCAN+rVV10": 5.7, "HSE06-D3(BJ)": 5.07, "rev-vdW-DF2": 4.56, "RPBE": 1.85, "ωB97M-V": 5.5}, {"member": "SrF₂(111)", "note": "[Sr with 1 PEt₃] → [vacancy] + SrF₂(PEt₃).", "r²SCAN+rVV10": 6.7, "HSE06-D3(BJ)": 6.73, "rev-vdW-DF2": 6.07, "RPBE": 4.36, "ωB97M-V": 6.81}, {"member": "ZnF₂(110)", "note": "[Zn with 1 PEt₃] → [vacancy] + ZnF₂(PEt₃). In r²SCAN+rVV10 the vacancy can heal by 0.7 eV.", "r²SCAN+rVV10": 5.05, "HSE06-D3(BJ)": 4.45, "rev-vdW-DF2": 3.96, "RPBE": 1.35, "ωB97M-V": 4.83}, {"member": "fluorinated bixbyite In₂O₃(111), with 3.4 F per nm²", "note": "[In with 1 PEt₃] → [vacancy] + InF₃(PEt₃). By a learned potential, the surface with 1 PEt₃ on its In atom is metastable by about 0.3 eV.", "r²SCAN+rVV10": 6.05, "HSE06-D3(BJ)": 5.66, "rev-vdW-DF2": 4.92, "RPBE": 2.28, "ωB97M-V": 6.15}, {"member": "fluorinated monoclinic HfO₂(-111), with 18.3 F per nm²", "note": "[Hf with 1 PEt₃] → [vacancy] + HfF₄(PEt₃). It starts from a rebuilt surface, 1.19 eV below the prepared one in r²SCAN+rVV10, in which the Hf atom has already come out onto the surface, 6.3 Å from its site, and has 6 F as neighbours. An O and an F have also traded sites 8 Å from that atom, which gives 0.2 eV of that gain. With 1 PEt₃, 1 of the surface's own O has changed site. That state's energy includes this, on which the methods can differ much. The whole face can rebuild to a lower form. Its own record lists a doubt.", "r²SCAN+rVV10": 3.61, "HSE06-D3(BJ)": 3.42, "rev-vdW-DF2": 2.74, "RPBE": 0.39, "ωB97M-V": 3.71}, {"member": "fluorinated monoclinic ZrO₂(-111), with 18.0 F per nm²", "note": "[Zr with 1 PEt₃] → [vacancy] + ZrF₄(PEt₃). It starts from a rebuilt surface, 0.85 eV below the prepared one in r²SCAN+rVV10, in which the Zr atom has already come out onto the surface, 6.4 Å from its site, and has 6 F as neighbours. An O and an F have also traded sites 8 Å from that atom, which gives 0.2 eV of that gain. With 1 PEt₃, 1 of the surface's own O has changed site. That state's energy includes this, on which the methods can differ much. By a learned potential, the surface with 1 PEt₃ on its Zr atom is metastable by about 0.3 eV. The whole face can rebuild to a lower form. Its own record lists a doubt.", "r²SCAN+rVV10": 3.44, "HSE06-D3(BJ)": 3.36, "rev-vdW-DF2": 2.67, "RPBE": 0.31, "ωB97M-V": 3.57}, {"member": "fluorinated rutile SnO₂(110), with 9.3 F per nm²", "note": "One of its states wasn't found as a sound minimum, though it may have one."}, {"member": "fluorinated wurtzite ZnO(10-10), with 11.9 F per nm²", "note": "[Zn with 1 PEt₃] → [vacancy] + ZnF₂(PEt₃). With 1 PEt₃, 1 of the surface's own O has changed site. That state's energy includes this, on which the methods can differ much. With 1 PEt₃, the Zn atom has moved 4.7 Å from its site, and is already partly removed. Around the vacancy, 1 of the surface's own O has changed site. That state's energy includes this, on which the methods can differ much. The whole face can rebuild to a lower form.", "r²SCAN+rVV10": 3.82, "HSE06-D3(BJ)": 3.42, "rev-vdW-DF2": 2.98, "RPBE": 1.12, "ωB97M-V": 3.73}, {"member": "fluorinated α-Al₂O₃(0001), with 10.2 F per nm²", "note": "[Al with 1 PEt₃] → [vacancy] + AlF₃(PEt₃). It starts from a rebuilt surface, 0.97 eV below the prepared one in r²SCAN+rVV10, in which the Al atom has moved 5.5 Å and has 3 F and 3 O as neighbours. With 1 PEt₃, 1 of the surface's own F has gone to a new site, and that state's energy includes this, on which the methods can differ much. Its own record lists a doubt.", "r²SCAN+rVV10": 4.79, "HSE06-D3(BJ)": 4.75, "rev-vdW-DF2": 4.19, "RPBE": 2.35, "ωB97M-V": 4.71}, {"member": "fluorinated α-Al₂O₃(0001), with 15.3 F per nm²", "note": "One of its states wasn't found as a sound minimum, though it may have one."}, {"member": "fluorinated β-Ga₂O₃(010), with 11.6 F per nm²", "note": "[Ga with 1 PEt₃] → [vacancy] + GaF₃(PEt₃). In r²SCAN+rVV10 the vacancy can heal by 1.2 eV. The whole face can rebuild to a lower form.", "r²SCAN+rVV10": 5.64, "HSE06-D3(BJ)": 5.1, "rev-vdW-DF2": 4.57, "RPBE": 1.81, "ωB97M-V": 5.62}, {"member": "α-AlF₃(01-12) at its fivefold site", "note": "[Al with 1 PEt₃] → [vacancy] + AlF₃(PEt₃). In r²SCAN+rVV10 the vacancy can heal by 0.7 eV.", "r²SCAN+rVV10": 5.98, "HSE06-D3(BJ)": 5.47, "rev-vdW-DF2": 4.94, "RPBE": 2.42, "ωB97M-V": 5.81}, {"member": "α-AlF₃(01-12) at its sixfold site", "note": "[Al with 1 PEt₃] → [vacancy] + AlF₃(PEt₃). With 1 PEt₃, 1 of the surface's own F has gone to a new site, and that state's energy includes this, on which the methods can differ much. By a learned potential, the surface with 1 PEt₃ on its Al atom is metastable by about 0.3 eV. In r²SCAN+rVV10 the vacancy can heal by 0.8 eV.", "r²SCAN+rVV10": 5.98, "HSE06-D3(BJ)": 5.47, "rev-vdW-DF2": 4.93, "RPBE": 2.31, "ωB97M-V": 5.8}, {"member": "α-AlF₃(01-12) with one added AlF₃ unit", "note": "[Al with 1 PEt₃] → [vacancy] + AlF₃(PEt₃). By a learned potential, the surface with 1 PEt₃ on its Al atom is metastable by about 0.5 eV.", "r²SCAN+rVV10": 3.1, "HSE06-D3(BJ)": 2.85, "rev-vdW-DF2": 2.6, "RPBE": 1.17, "ωB97M-V": 2.97}, {"member": "β-ZrF₄(100)", "note": "[Zr with 1 PEt₃] → [vacancy] + ZrF₄(PEt₃).", "r²SCAN+rVV10": 4.36, "HSE06-D3(BJ)": 4.01, "rev-vdW-DF2": 3.3, "RPBE": 0.43, "ωB97M-V": 4.39}, {"member": "β-ZrF₄(100) with one added ZrF₄ unit", "note": "[Zr with 1 PEt₃] → [vacancy] + ZrF₄(PEt₃). It starts from a rebuilt surface, 0.06 eV below the prepared one in r²SCAN+rVV10, in which the Zr atom has 6 F as neighbours. HSE06-D3(BJ), rev-vdW-DF2 and above all RPBE put the prepared surface below the rebuilt one, which shifts their values wherever only one side is rebuilt. With 1 PEt₃, 1 of the surface's own F has gone to a new site, and that state's energy includes this, on which the methods can differ much. By a learned potential, the surface with 1 PEt₃ on its Zr atom is metastable by about 0.7 eV.", "r²SCAN+rVV10": 2.69, "HSE06-D3(BJ)": 2.33, "rev-vdW-DF2": 1.8, "RPBE": -0.58, "ωB97M-V": 2.65}], "agreement": {"margin": 0.03, "all methods but RPBE": {"on_each_member's_sign": {"agree": 21, "disagree": 0}, "on_each_pair's_order": {"agree": 192, "disagree": 12, "too_close_to_tell": 6}}, "all methods": {"on_each_member's_sign": {"agree": 20, "disagree": 1}, "on_each_pair's_order": {"agree": 166, "disagree": 39, "too_close_to_tell": 5}}, "HSE06-D3(BJ) against r²SCAN+rVV10": {"on_each_member's_sign": {"agree": 21, "disagree": 0}, "on_each_pair's_order": {"agree": 196, "disagree": 9, "too_close_to_tell": 5}, "mean_difference": -0.285, "mean_absolute_difference_as_percent_of_the_mean_size": 7.4, "mean_absolute_difference_in_changes_between_members_as_percent_of_their_mean_size": 23.2}, "rev-vdW-DF2 against r²SCAN+rVV10": {"on_each_member's_sign": {"agree": 21, "disagree": 0}, "on_each_pair's_order": {"agree": 197, "disagree": 4, "too_close_to_tell": 9}, "mean_difference": -0.894, "mean_absolute_difference_as_percent_of_the_mean_size": 18.1, "mean_absolute_difference_in_changes_between_members_as_percent_of_their_mean_size": 19.1}, "ωB97M-V against r²SCAN+rVV10": {"on_each_member's_sign": {"agree": 21, "disagree": 0}, "on_each_pair's_order": {"agree": 203, "disagree": 2, "too_close_to_tell": 5}, "mean_difference": -0.0438, "mean_absolute_difference_as_percent_of_the_mean_size": 2.5, "mean_absolute_difference_in_changes_between_members_as_percent_of_their_mean_size": 11.0}, "RPBE against r²SCAN+rVV10": {"on_each_member's_sign": {"agree": 20, "disagree": 1}, "on_each_pair's_order": {"agree": 170, "disagree": 36, "too_close_to_tell": 4}, "mean_difference": -3.17, "mean_absolute_difference_as_percent_of_the_mean_size": 64.0, "mean_absolute_difference_in_changes_between_members_as_percent_of_their_mean_size": 63.4}}}, {"quantity": "the energy of the whole removal from this site, in eV", "methods_and_checks": ["A model of a step in thermal atomic layer etching. Materials and reagents are varied systematically, so this pair needn't be a known or workable etch. Each value is the energy of its equation's right side less the left, so a large positive one is a very unfavourable step. What isn't in square brackets is a gas. Each gas is the one written molecule, though some would condense or form dimers, as those of Al and Ga do strongly. Plane-wave PAW DFT, with no zero-point terms. Learned potentials proposed the structures, r²SCAN+rVV10 converged them, and any other method is a single point on those. RPBE has no dispersion term, so can put a state that dispersion binds, as it does a large adsorbed molecule, far too high. This sort of step hasn't been checked against measurements on surfaces. With two or more ligands on the atom, one search alone can miss a far lower form. "], "members": [{"member": "GaF₃(01-12) at its fivefold site", "note": "[surface] + PEt₃ → [vacancy] + GaF₃(PEt₃). In r²SCAN+rVV10 the vacancy can heal by 1.1 eV.", "r²SCAN+rVV10": 2.76, "HSE06-D3(BJ)": 2.3, "rev-vdW-DF2": 1.96, "RPBE": 0.83, "ωB97M-V": 2.7}, {"member": "HfF₄(100)", "note": "[surface] + PEt₃ → [vacancy] + HfF₄(PEt₃).", "r²SCAN+rVV10": 2.58, "HSE06-D3(BJ)": 2.18, "rev-vdW-DF2": 1.78, "RPBE": 0.24, "ωB97M-V": 2.67}, {"member": "InF₃(01-12)", "note": "[surface] + PEt₃ → [vacancy] + InF₃(PEt₃).", "r²SCAN+rVV10": 2.91, "HSE06-D3(BJ)": 2.49, "rev-vdW-DF2": 2.1, "RPBE": 1.1, "ωB97M-V": 2.84}, {"member": "LaF₃(0001)", "note": "[surface] + PEt₃ → [vacancy] + LaF₃(PEt₃).", "r²SCAN+rVV10": 5.33, "HSE06-D3(BJ)": 4.81, "rev-vdW-DF2": 4.41, "RPBE": 2.34, "ωB97M-V": 5.53}, {"member": "LiF(100)", "note": "[surface] + PEt₃ → [vacancy] + LiF(PEt₃).", "r²SCAN+rVV10": 3.39, "HSE06-D3(BJ)": 3.37, "rev-vdW-DF2": 3.05, "RPBE": 2.58, "ωB97M-V": 3.32}, {"member": "MgF₂(110)", "note": "[surface] + PEt₃ → [vacancy] + MgF₂(PEt₃). In r²SCAN+rVV10 the vacancy can heal by 1.0 eV.", "r²SCAN+rVV10": 4.97, "HSE06-D3(BJ)": 4.69, "rev-vdW-DF2": 4.32, "RPBE": 3.44, "ωB97M-V": 4.82}, {"member": "ScF₃(100) at its fivefold site", "note": "[surface] + PEt₃ → [vacancy] + ScF₃(PEt₃). In r²SCAN+rVV10 the vacancy can heal by 0.5 eV. Its own record lists a doubt.", "r²SCAN+rVV10": 3.55, "HSE06-D3(BJ)": 4.01, "rev-vdW-DF2": 3.4, "RPBE": 3.45, "ωB97M-V": 3.68}, {"member": "SnF₄(001)", "note": "[surface] + PEt₃ → [vacancy] + SnF₄(PEt₃).", "r²SCAN+rVV10": 2.84, "HSE06-D3(BJ)": 2.41, "rev-vdW-DF2": 1.74, "RPBE": 0.35, "ωB97M-V": 2.76}, {"member": "SrF₂(111)", "note": "[surface] + PEt₃ → [vacancy] + SrF₂(PEt₃).", "r²SCAN+rVV10": 5.94, "HSE06-D3(BJ)": 5.76, "rev-vdW-DF2": 5.43, "RPBE": 4.48, "ωB97M-V": 6.06}, {"member": "ZnF₂(110)", "note": "[surface] + PEt₃ → [vacancy] + ZnF₂(PEt₃). In r²SCAN+rVV10 the vacancy can heal by 0.7 eV.", "r²SCAN+rVV10": 2.75, "HSE06-D3(BJ)": 2.36, "rev-vdW-DF2": 2.02, "RPBE": 1.0, "ωB97M-V": 2.71}, {"member": "fluorinated bixbyite In₂O₃(111), with 3.4 F per nm²", "note": "[surface] + PEt₃ → [vacancy] + InF₃(PEt₃).", "r²SCAN+rVV10": 4.7, "HSE06-D3(BJ)": 4.25, "rev-vdW-DF2": 3.8, "RPBE": 2.49, "ωB97M-V": 4.85}, {"member": "fluorinated monoclinic HfO₂(-111), with 18.3 F per nm²", "note": "[surface] + PEt₃ → [vacancy] + HfF₄(PEt₃). It starts from a rebuilt surface, 1.19 eV below the prepared one in r²SCAN+rVV10, in which the Hf atom has already come out onto the surface, 6.3 Å from its site, and has 6 F as neighbours. An O and an F have also traded sites 8 Å from that atom, which gives 0.2 eV of that gain. The whole face can rebuild to a lower form. Its own record lists a doubt.", "r²SCAN+rVV10": 1.71, "HSE06-D3(BJ)": 1.54, "rev-vdW-DF2": 1.28, "RPBE": 0.46, "ωB97M-V": 1.86}, {"member": "fluorinated monoclinic ZrO₂(-111), with 18.0 F per nm²", "note": "[surface] + PEt₃ → [vacancy] + ZrF₄(PEt₃). It starts from a rebuilt surface, 0.85 eV below the prepared one in r²SCAN+rVV10, in which the Zr atom has already come out onto the surface, 6.4 Å from its site, and has 6 F as neighbours. An O and an F have also traded sites 8 Å from that atom, which gives 0.2 eV of that gain. The whole face can rebuild to a lower form. Its own record lists a doubt.", "r²SCAN+rVV10": 1.67, "HSE06-D3(BJ)": 1.48, "rev-vdW-DF2": 1.25, "RPBE": 0.38, "ωB97M-V": 1.77}, {"member": "fluorinated rutile SnO₂(110), with 9.3 F per nm²", "note": "[surface] + PEt₃ → [vacancy] + SnF₄(PEt₃). Its own record lists a doubt.", "r²SCAN+rVV10": 4.24, "HSE06-D3(BJ)": 4.11, "rev-vdW-DF2": 3.16, "RPBE": 1.56, "ωB97M-V": 4.45}, {"member": "fluorinated wurtzite ZnO(10-10), with 11.9 F per nm²", "note": "[surface] + PEt₃ → [vacancy] + ZnF₂(PEt₃). Around the vacancy, 1 of the surface's own O has changed site. That state's energy includes this, on which the methods can differ much. The whole face can rebuild to a lower form.", "r²SCAN+rVV10": 1.49, "HSE06-D3(BJ)": 1.37, "rev-vdW-DF2": 1.14, "RPBE": 0.58, "ωB97M-V": 1.54}, {"member": "fluorinated α-Al₂O₃(0001), with 10.2 F per nm²", "note": "[surface] + PEt₃ → [vacancy] + AlF₃(PEt₃). It starts from a rebuilt surface, 0.97 eV below the prepared one in r²SCAN+rVV10, in which the Al atom has moved 5.5 Å and has 3 F and 3 O as neighbours. Its own record lists a doubt.", "r²SCAN+rVV10": 2.66, "HSE06-D3(BJ)": 2.51, "rev-vdW-DF2": 2.28, "RPBE": 1.51, "ωB97M-V": 2.65}, {"member": "fluorinated α-Al₂O₃(0001), with 15.3 F per nm²", "note": "[surface] + PEt₃ → [vacancy] + AlF₃(PEt₃). Its own record lists a doubt.", "r²SCAN+rVV10": 3.06, "HSE06-D3(BJ)": 2.82, "rev-vdW-DF2": 2.4, "RPBE": 1.09, "ωB97M-V": 3.02}, {"member": "fluorinated β-Ga₂O₃(010), with 11.6 F per nm²", "note": "[surface] + PEt₃ → [vacancy] + GaF₃(PEt₃). In r²SCAN+rVV10 the vacancy can heal by 1.2 eV. The whole face can rebuild to a lower form.", "r²SCAN+rVV10": 2.97, "HSE06-D3(BJ)": 2.42, "rev-vdW-DF2": 2.2, "RPBE": 0.76, "ωB97M-V": 3.06}, {"member": "α-AlF₃(01-12) at its fivefold site", "note": "[surface] + PEt₃ → [vacancy] + AlF₃(PEt₃). In r²SCAN+rVV10 the vacancy can heal by 0.7 eV.", "r²SCAN+rVV10": 3.9, "HSE06-D3(BJ)": 3.45, "rev-vdW-DF2": 3.15, "RPBE": 1.88, "ωB97M-V": 3.82}, {"member": "α-AlF₃(01-12) at its sixfold site", "note": "[surface] + PEt₃ → [vacancy] + AlF₃(PEt₃). In r²SCAN+rVV10 the vacancy can heal by 0.8 eV.", "r²SCAN+rVV10": 3.97, "HSE06-D3(BJ)": 3.52, "rev-vdW-DF2": 3.21, "RPBE": 1.96, "ωB97M-V": 3.88}, {"member": "α-AlF₃(01-12) with one added AlF₃ unit", "note": "[surface] + PEt₃ → [vacancy] + AlF₃(PEt₃).", "r²SCAN+rVV10": 1.72, "HSE06-D3(BJ)": 1.41, "rev-vdW-DF2": 1.25, "RPBE": 0.46, "ωB97M-V": 1.67}, {"member": "β-ZrF₄(100)", "note": "[surface] + PEt₃ → [vacancy] + ZrF₄(PEt₃).", "r²SCAN+rVV10": 2.46, "HSE06-D3(BJ)": 2.12, "rev-vdW-DF2": 1.72, "RPBE": 0.14, "ωB97M-V": 2.55}, {"member": "β-ZrF₄(100) with one added ZrF₄ unit", "note": "[surface] + PEt₃ → [vacancy] + ZrF₄(PEt₃). It starts from a rebuilt surface, 0.06 eV below the prepared one in r²SCAN+rVV10, in which the Zr atom has 6 F as neighbours. HSE06-D3(BJ), rev-vdW-DF2 and above all RPBE put the prepared surface below the rebuilt one, which shifts their values wherever only one side is rebuilt.", "r²SCAN+rVV10": 1.11, "HSE06-D3(BJ)": 0.56, "rev-vdW-DF2": 0.37, "RPBE": -1.38, "ωB97M-V": 1.18}], "agreement": {"margin": 0.03, "all methods but RPBE": {"on_each_member's_sign": {"agree": 23, "disagree": 0}, "on_each_pair's_order": {"agree": 229, "disagree": 15, "too_close_to_tell": 9}}, "all methods": {"on_each_member's_sign": {"agree": 22, "disagree": 1}, "on_each_pair's_order": {"agree": 200, "disagree": 42, "too_close_to_tell": 11}}, "HSE06-D3(BJ) against r²SCAN+rVV10": {"on_each_member's_sign": {"agree": 23, "disagree": 0}, "on_each_pair's_order": {"agree": 241, "disagree": 8, "too_close_to_tell": 4}, "mean_difference": -0.293, "mean_absolute_difference_as_percent_of_the_mean_size": 10.5, "mean_absolute_difference_in_changes_between_members_as_percent_of_their_mean_size": 16.0}, "rev-vdW-DF2 against r²SCAN+rVV10": {"on_each_member's_sign": {"agree": 23, "disagree": 0}, "on_each_pair's_order": {"agree": 235, "disagree": 12, "too_close_to_tell": 6}, "mean_difference": -0.663, "mean_absolute_difference_as_percent_of_the_mean_size": 21.0, "mean_absolute_difference_in_changes_between_members_as_percent_of_their_mean_size": 19.1}, "ωB97M-V against r²SCAN+rVV10": {"on_each_member's_sign": {"agree": 23, "disagree": 0}, "on_each_pair's_order": {"agree": 246, "disagree": 2, "too_close_to_tell": 5}, "mean_difference": 0.0309, "mean_absolute_difference_as_percent_of_the_mean_size": 3.0, "mean_absolute_difference_in_changes_between_members_as_percent_of_their_mean_size": 8.3}, "RPBE against r²SCAN+rVV10": {"on_each_member's_sign": {"agree": 22, "disagree": 1}, "on_each_pair's_order": {"agree": 209, "disagree": 39, "too_close_to_tell": 5}, "mean_difference": -1.78, "mean_absolute_difference_as_percent_of_the_mean_size": 56.4, "mean_absolute_difference_in_changes_between_members_as_percent_of_their_mean_size": 53.7}}}, {"quantity": "the energy of the whole removal from the bulk crystal, in eV", "methods_and_checks": ["A model of a step in thermal atomic layer etching. Materials and reagents are varied systematically, so this pair needn't be a known or workable etch. Each value is the energy of its equation's right side less the left, so a large positive one is a very unfavourable step. What isn't in square brackets is a gas. Each gas is the one written molecule, though some would condense or form dimers, as those of Al and Ga do strongly. Plane-wave PAW DFT, with no zero-point terms. Learned potentials proposed the structures, r²SCAN+rVV10 converged them, and any other method is a single point on those. RPBE has no dispersion term, so can put a state that dispersion binds, as it does a large adsorbed molecule, far too high. This sort of step hasn't been checked against measurements on surfaces. With two or more ligands on the atom, one search alone can miss a far lower form. "], "members": [{"member": "GaF₃(01-12) at its fivefold site", "note": "[Ga's share of the crystal] + PEt₃ → GaF₃(PEt₃). It doesn't depend on the face.", "r²SCAN+rVV10": 0.93, "HSE06-D3(BJ)": 0.6, "rev-vdW-DF2": 0.44, "RPBE": -0.31, "ωB97M-V": 0.91}, {"member": "HfF₄(100)", "note": "[Hf's share of the crystal] + PEt₃ → HfF₄(PEt₃). It doesn't depend on the face.", "r²SCAN+rVV10": 1.66, "HSE06-D3(BJ)": 1.34, "rev-vdW-DF2": 1.07, "RPBE": -0.08, "ωB97M-V": 1.76}, {"member": "InF₃(01-12)", "note": "[In's share of the crystal] + PEt₃ → InF₃(PEt₃). It doesn't depend on the face.", "r²SCAN+rVV10": 1.72, "HSE06-D3(BJ)": 1.41, "rev-vdW-DF2": 1.19, "RPBE": 0.55, "ωB97M-V": 1.68}, {"member": "LaF₃(0001)", "note": "[La's share of the crystal] + PEt₃ → LaF₃(PEt₃). It doesn't depend on the face.", "r²SCAN+rVV10": 3.6, "HSE06-D3(BJ)": 3.34, "rev-vdW-DF2": 3.02, "RPBE": 1.68, "ωB97M-V": 3.77}, {"member": "LiF(100)", "note": "[Li's share of the crystal] + PEt₃ → LiF(PEt₃). It doesn't depend on the face.", "r²SCAN+rVV10": 2.22, "HSE06-D3(BJ)": 2.27, "rev-vdW-DF2": 1.99, "RPBE": 1.67, "ωB97M-V": 2.18}, {"member": "MgF₂(110)", "note": "[Mg's share of the crystal] + PEt₃ → MgF₂(PEt₃). It doesn't depend on the face.", "r²SCAN+rVV10": 3.13, "HSE06-D3(BJ)": 2.97, "rev-vdW-DF2": 2.72, "RPBE": 2.11, "ωB97M-V": 3.05}, {"member": "ScF₃(100) at its fivefold site", "note": "[Sc's share of the crystal] + PEt₃ → ScF₃(PEt₃). It doesn't depend on the face. Its own record lists a doubt.", "r²SCAN+rVV10": 2.27, "HSE06-D3(BJ)": 2.18, "rev-vdW-DF2": 1.89, "RPBE": 1.36, "ωB97M-V": 2.37}, {"member": "SnF₄(001)", "note": "[Sn's share of the crystal] + PEt₃ → SnF₄(PEt₃). It doesn't depend on the face.", "r²SCAN+rVV10": 0.41, "HSE06-D3(BJ)": 0.12, "rev-vdW-DF2": -0.07, "RPBE": -0.82, "ωB97M-V": 0.42}, {"member": "SrF₂(111)", "note": "[Sr's share of the crystal] + PEt₃ → SrF₂(PEt₃). It doesn't depend on the face.", "r²SCAN+rVV10": 3.78, "HSE06-D3(BJ)": 3.69, "rev-vdW-DF2": 3.41, "RPBE": 2.72, "ωB97M-V": 3.82}, {"member": "ZnF₂(110)", "note": "[Zn's share of the crystal] + PEt₃ → ZnF₂(PEt₃). It doesn't depend on the face.", "r²SCAN+rVV10": 1.58, "HSE06-D3(BJ)": 1.35, "rev-vdW-DF2": 1.1, "RPBE": 0.45, "ωB97M-V": 1.59}, {"member": "α-AlF₃(01-12) at its fivefold site", "note": "[Al's share of the crystal] + PEt₃ → AlF₃(PEt₃). It doesn't depend on the face.", "r²SCAN+rVV10": 1.64, "HSE06-D3(BJ)": 1.36, "rev-vdW-DF2": 1.23, "RPBE": 0.46, "ωB97M-V": 1.61}, {"member": "α-AlF₃(01-12) at its sixfold site", "note": "[Al's share of the crystal] + PEt₃ → AlF₃(PEt₃). It doesn't depend on the face.", "r²SCAN+rVV10": 1.64, "HSE06-D3(BJ)": 1.36, "rev-vdW-DF2": 1.23, "RPBE": 0.46, "ωB97M-V": 1.61}, {"member": "α-AlF₃(01-12) with one added AlF₃ unit", "note": "[Al's share of the crystal] + PEt₃ → AlF₃(PEt₃). It doesn't depend on the face.", "r²SCAN+rVV10": 1.64, "HSE06-D3(BJ)": 1.36, "rev-vdW-DF2": 1.23, "RPBE": 0.46, "ωB97M-V": 1.61}, {"member": "β-ZrF₄(100)", "note": "[Zr's share of the crystal] + PEt₃ → ZrF₄(PEt₃). It doesn't depend on the face.", "r²SCAN+rVV10": 1.6, "HSE06-D3(BJ)": 1.31, "rev-vdW-DF2": 1.04, "RPBE": -0.13, "ωB97M-V": 1.68}, {"member": "β-ZrF₄(100) with one added ZrF₄ unit", "note": "[Zr's share of the crystal] + PEt₃ → ZrF₄(PEt₃). It doesn't depend on the face.", "r²SCAN+rVV10": 1.6, "HSE06-D3(BJ)": 1.31, "rev-vdW-DF2": 1.04, "RPBE": -0.13, "ωB97M-V": 1.68}], "agreement": {"margin": 0.03, "all methods but RPBE": {"on_each_member's_sign": {"agree": 14, "disagree": 1}, "on_each_pair's_order": {"agree": 77, "disagree": 16, "too_close_to_tell": 12}}, "all methods": {"on_each_member's_sign": {"agree": 10, "disagree": 5}, "on_each_pair's_order": {"agree": 75, "disagree": 18, "too_close_to_tell": 12}}, "HSE06-D3(BJ) against r²SCAN+rVV10": {"on_each_member's_sign": {"agree": 15, "disagree": 0}, "on_each_pair's_order": {"agree": 89, "disagree": 1, "too_close_to_tell": 15}, "mean_difference": -0.23, "mean_absolute_difference_as_percent_of_the_mean_size": 12.1, "mean_absolute_difference_in_changes_between_members_as_percent_of_their_mean_size": 11.3}, "rev-vdW-DF2 against r²SCAN+rVV10": {"on_each_member's_sign": {"agree": 14, "disagree": 1}, "on_each_pair's_order": {"agree": 89, "disagree": 4, "too_close_to_tell": 12}, "mean_difference": -0.459, "mean_absolute_difference_as_percent_of_the_mean_size": 23.4, "mean_absolute_difference_in_changes_between_members_as_percent_of_their_mean_size": 11.3}, "ωB97M-V against r²SCAN+rVV10": {"on_each_member's_sign": {"agree": 15, "disagree": 0}, "on_each_pair's_order": {"agree": 84, "disagree": 7, "too_close_to_tell": 14}, "mean_difference": 0.0213, "mean_absolute_difference_as_percent_of_the_mean_size": 2.9, "mean_absolute_difference_in_changes_between_members_as_percent_of_their_mean_size": 8.1}, "RPBE against r²SCAN+rVV10": {"on_each_member's_sign": {"agree": 10, "disagree": 5}, "on_each_pair's_order": {"agree": 89, "disagree": 3, "too_close_to_tell": 13}, "mean_difference": -1.26, "mean_absolute_difference_as_percent_of_the_mean_size": 64.5, "mean_absolute_difference_in_changes_between_members_as_percent_of_their_mean_size": 40.8}}}]}